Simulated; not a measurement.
{"reaction": "Ru(chd)(CO)3 + Br → Ru(cyclo[CH2CHCHCHCHCH])(CO)3 + HBr", "what": "Abstraction in the gas: Br takes H from C.", "abbreviations": {"chd": "1,3-cyclohexadiene, C6H8"}, "about": "One reaction of two uncharged molecules in the gas. The first is a precursor for atomic layer or chemical vapour deposition, a fragment of one or the product of its earlier exchanges, and the other a co-reactant, etchant, by-product or radical that it may meet. Such reactions run where doses overlap, and are only analogues of those on a surface. The reaction was listed by rule, so the same pair may react faster in another way, and its molecules may never have been made. Each is taken as a monomer, though some, such as BH3 and many of Al's, dimerise. Formulas show which atoms are joined, and no multiple bonds.", "method": {"program": "PySCF 2.15.1, in Gaussian basis sets with density fitting. Elements beyond Kr have scalar-relativistic core potentials, and lighter ones no relativity.", "search": "The learned potential OrbMol-v2 searched each molecule's shapes, conformers and spins. It sought the path from random guesses with the bonds half made, and by drawing the free molecules together, and followed each saddle down on both sides. Isomers of one complex are taken to interconvert freely.", "structures": "The lowest few forms of each molecule and the lowest path's saddles were relaxed in ωB97X-D3(BJ), in def2-TZVP with def2-SVP on C and H. So were that path's intermediates, and the reactants' complex and the deepest one where the potential binds them by over 34 kJ/mol, in one whole spin. That functional also gave the harmonic vibrations (by finite differences), the dipoles, the Mayer bond orders and the Hirshfeld charges, whose free atoms are spherical, spin-restricted Hartree–Fock ones. A structure that is marked as repeated is ωB97X-V's instead, as are its vibrations.", "energies": "Single points on those structures in def2-TZVPD, with no counterpoise correction. ωB97M-V is the main method, and each molecule has the spin that is lowest in it. Open shells are unrestricted, and so is a singlet saddle, pair's complex or molecule with a partly filled d shell, where ωB97X-D3(BJ) finds that lower. Those states were tested for stability only in that functional, from which the others start. The d⁰ molecules of Cr, Ru and Os were tested too, unless a doubt says otherwise, but are taken as open shells only where all four functionals prefer that by 8 kJ/mol or more, since exact exchange favours it. Other singlet molecules are restricted and untested. r²SCAN has no exact exchange, and usually puts barriers too low. Spin–orbit coupling is left out, but for the levels of free O, OH and halogen atoms, which are from separate first-order PBE0 runs in our DFT code.", "thermal_terms": "Ideal gases at 1 bar, of rigid rotors with unscaled harmonic vibrations, each in one conformer. The entropy of modes under about 100 cm⁻¹ is damped by Grimme's formula. All the methods share these terms.", "rates": "Transition-state theory from the free reactants over each saddle, with Eckart's tunnelling. That is in series with their meeting, as hard spheres 5 Å across, and with the products' parting, by detailed balance with such a meeting (or for a single product, with its falling apart at kT/h). They're forward rates, in the limit of high pressure, with any complex in a steady state. An error of 10 kJ/mol changes one eightfold at 300 °C. The shared entropies' error can be tenfold too, and isn't in the spread."}, "known_errors": ["Against measurements on small molecules, ωB97M-V missed three of our five marks. Its reaction enthalpies are off by 7 kJ/mol on average (8%) in 27 cases with no transition metal, which passed, and by 20 (24%) in 14 with one, which missed. Its 16 rates of abstraction are off threefold on average, which passed. Its 12 other rates are off twentyfold, and their changes between like cases by 106%, which missed. The worst are its only two of transition metals: Ti(NMe2)4 with NH3 is ten million times too slow, for no known reason, and Fe(CO)4 with H2, which changes spin, 20,000 times too fast. Its 20 activation energies are off by 7 kJ/mol (42%), which missed. In that order CCSD(T), which lacks that Ti case, is off by 6%, 16%, elevenfold, eightfold and 21%. Four more cases have no calculated rate. Nearly all the rates are of silanes and germanes, and none is of Mo, W, Ru, Rh or Ir, nor of an exchange between centres, a silylation, an addition to an oxo or a transfer of O.", "In 47 random cases with a rate, most of them small, a separate search from other random starts gave one over ten times higher in 1 (2%), by 300,000 times, and over ten times lower in 2.", "DFT refines only the potential's lowest saddle for a stage, unless that fails. "], "molecules": {"Ru(chd)(CO)3": {"spin": "singlet", "reacting_bonds": ["C–H 1.10 Å, order 0.94"], "charges_e": ["Ru +0.28", "C -0.08"], "dipole_D": 2.26, "symmetry_number": 1}, "Br": {"spin": "doublet", "dipole_D": 0.0, "symmetry_number": 1}, "Ru(cyclo[CH2CHCHCHCHCH])(CO)3": {"spin": "doublet", "charges_e": ["Ru +0.27"], "dipole_D": 2.91, "symmetry_number": 1}, "HBr": {"spin": "singlet", "reacting_bonds": ["Br–H 1.42 Å, order 0.99"], "charges_e": ["Br -0.10"], "dipole_D": 0.95, "symmetry_number": 1}}, "reaction_enthalpy_at_298_K_kJ_mol": {"ωB97M-V": 6.9, "PW6B95-D3(BJ)": -6.7, "PBE0-D3(BJ)": -4.8, "r²SCAN-D4": -19.9, "range": "26.8 kJ/mol, 280% of their mean size", "signs": "differ"}, "of_which_zero_point_kJ_mol": -21.2, "reaction_entropy_at_298_K_J_mol_K": 45.2, "ωB97M-V_reaction_free_energy_at_1_bar_kJ_mol": {"100 °C": -10.0, "200 °C": -14.6, "300 °C": -19.3, "400 °C": -24.1}, "paths": [{"whole_spin": "doublet", "tries": 176, "path": "The lowest found. A lower one may exist.", "stages": [{"imaginary_mode_cm-1": "362i", "enthalpy_over_the_free_reactants_at_298_K_kJ_mol": {"ωB97M-V": -5.4, "PW6B95-D3(BJ)": -23.4, "PBE0-D3(BJ)": -34.8, "r²SCAN-D4": -50.1, "range": "44.7 kJ/mol, 157% of their mean size", "signs": "agree"}, "of_which_zero_point_kJ_mol": -19.1, "entropy_at_298_K_J_mol_K": -113.0, "parting": ["C–H 1.50 Å, order 0.34"], "forming": ["Br–H 1.58 Å, order 0.68"], "charge_on_the_first_reactants_atoms_e": 0.25, "spin_on_them": 0.74, "structure_Å": "Ru 0.00 0.00 0.00; C 1.29 -1.38 -1.08; H 1.24 -2.46 -0.95; C 2.09 -0.56 -0.24; H 2.66 -0.99 0.59; C 1.96 0.85 -0.46; H 2.45 1.50 0.28; C 1.95 1.38 -1.89; H 2.98 1.44 -2.29; H 1.56 2.41 -1.90; C 1.07 0.49 -2.74; H 0.45 0.97 -3.51; H 2.05 -0.15 -3.68; C 0.50 -0.67 -2.07; H -0.22 -1.26 -2.63; C -0.98 1.60 -0.41; O -1.51 2.57 -0.69; C 0.12 0.28 1.89; O 0.22 0.45 3.02; C -1.49 -1.22 0.17; O -2.36 -1.95 0.23; Br 3.20 -0.80 -4.54"}]}], "rates": {"°C": [100, 200, 300, 400], "log10_rate_constant_cm3_per_molecule_and_s": {"ωB97M-V": [-11.6, -11.7, -11.7, -11.6], "PW6B95-D3(BJ)": [-9.7, -9.9, -10.1, -10.3], "PBE0-D3(BJ)": [-9.6, -9.5, -9.6, -9.7], "r²SCAN-D4": [-9.6, -9.5, -9.5, -9.4], "range": [2.0, 2.2, 2.2, 2.2]}, "ωB97M-V_log10_chance_per_collision": [-2.1, -2.2, -2.2, -2.2], "ωB97M-V_limited_at_300_°C_by": "a saddle", "ωB97M-V_tunnelling_factor_at_the_highest_saddle": [1.0, 1.0, 1.0, 1.0]}, "doubts": ["Some of these results are doubtful; see the notes after them."], "notes_on_the_results": {"doubts": ["Its highest saddle lies below the free reactants in electronic energy, where transition-state theory overstates the rate. No barrier was sought on the way into the complex before it."]}, "run_times": ["search over shapes, conformers and spins, with the learned potential OrbMol-v2, 3 runs (2 to 21 atoms): 14 to 137 s each on 4 vCPUs (AMD EPYC).", "ωB97X-D3(BJ) relaxations and vibrations, and single points in four functionals, in PySCF, 2 runs (20 to 21 atoms): 2,688 to 5,405 s each on 16 vCPUs (AMD EPYC).", "ωB97X-D3(BJ) relaxations and vibrations, and single points in four functionals, in PySCF, 2 runs (1 to 2 atoms): 7 to 10 s each on 4 vCPUs (AMD EPYC).", "search for a reaction's path, with the learned potential OrbMol-v2, 2 runs (22 atoms): 1,109 to 1,300 s each on 16 vCPUs (AMD EPYC).", "ωB97X-D3(BJ) saddle search and vibrations, and single points in four functionals, in PySCF (22 atoms): 3,637 s on 16 vCPUs (AMD EPYC).", "ωB97X-D3(BJ) relaxation of a complex, its vibrations, and single points in four functionals, in PySCF (22 atoms): 6,315 s on 16 vCPUs (Intel Xeon).", "ωB97X-V relaxation of a complex, its vibrations, and single points in four functionals, in PySCF (22 atoms): 6,668 s on 32 vCPUs (AMD EPYC)."]}